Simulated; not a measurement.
{"material": "Fm-3m HfO₂(110) on Pnma SnS(100)", "family": "junctions of semiconductors and insulators", "design": {"substrate": "SnS", "film": "HfO2 Fm-3m", "fit": 1}, "method": "One abrupt interface between two stoichiometric slabs in vacuum, at 0 K, with the film strained to the substrate. Indices are on the axes of each space group's standard setting. Each crystal was relaxed beforehand in r²SCAN+rVV10 in VASP. The learned potential PET-MAD ranked its faces and endings, and with D3 chose the arrangement, and but for magnetic metals and some other magnets set the film's thinning and inner displacements and each slab's far face, which DFT holds as they are. r²SCAN+rVV10 in our DFT code (PAW, 480 eV, dipole correction) relaxed up to 6 Å on each side of the interface, and the same atoms of each slab alone, for up to three pairs of endings. The values are those of the pair with the highest work of separation less the cost of its two cuts, which is the potential's less what the bare slabs gain in DFT. Band edges are those of the unstrained bulk crystals in HSE06, plus any spin–orbit shift from r²SCAN in VASP, lined up by the atoms' potentials in each slab's middle, and followed to the interface along any field there.", "check_against_measurements": {"summary": "The valence offsets were compared with published measurements on 103 pairs, whatever face was measured, and the conduction offsets on 40, many of them derived from measured gaps. They were 0.91 and 0.93 eV off (root mean square). Half of the valence offsets were within 0.38 eV, but 19 missed by over 1 eV, and the worst by 3.9 eV. Sorted afterwards, those with a face that is said to be made neutral by a partly filled plane, or with a warning of a field, did no better than predicting no change, and those with a gap of over 6 eV were about 1.2 eV off. The work and the dipole are unchecked. About a fifth of the library was added after this comparison: most of its magnets, ordered alloys and semimetals, every crystal of over 24 atoms, and those with Pr, Nd or a noble gas.", "properties": {"valence offset": {"bar": "missed, with a mean error in a change of 0.92 eV, against a bar of 0.35 and 1.76 for predicting no change", "least_change_taken_as_resolved": "0.95 eV"}, "conduction offset": {"bar": "missed, with a mean error in a change of 0.70 eV, against a bar of 0.35 and 1.42 for predicting no change", "least_change_taken_as_resolved": "0.95 eV"}}}, "known_limit": "Our DFT code often warns that a k-mesh, which is shifted off Γ, lacks the crystal's symmetry. For 107 bulk crystals with that warning, the HSE06 gaps were within 0.1 eV of VASP's. Its effect on the slabs is untested.", "warnings": ["Nothing tests whether the two crystals would react, or whether this interface could be grown. Other faces, endings or oxygen contents can give very different values."], "substrate": {"formula": "SnS", "space_group": "Pnma", "lattice_lengths_A": [11.164, 3.962, 4.426], "face": "(100)", "cells_in_the_ending": 1, "outer_planes_before_relaxing": "Sn, S at 0.3 Å, S at 2.6 Å, Sn at 2.9 Å", "hse06_gap_eV": 1.23, "r2scan_rvv10_gap_without_spin_orbit_coupling_eV": 1.05, "spin_orbit_coupling_included": true, "bare_ionisation_energy_eV": 4.74, "bare_electron_affinity_eV": 3.51}, "film": {"formula": "HfO2", "space_group": "Fm-3m", "lattice_lengths_A": [5.038, 5.038, 5.038], "face": "(110)", "cells_in_the_ending": 1, "outer_planes_before_relaxing": "HfO₂, HfO₂ at 1.8 Å", "note": "The lattice lengths are the unstrained crystal's, and the bare levels the strained film's.", "hse06_gap_eV": 5.43, "r2scan_rvv10_gap_without_spin_orbit_coupling_eV": 4.29, "spin_orbit_coupling_included": true, "bare_ionisation_energy_eV": 6.93, "bare_electron_affinity_eV": 1.5}, "fit": "4 cells of HfO₂(110) on 4 of SnS(100), with [1-1-2] along [011], in 70.1 Å² and 196 atoms; the film is strained by +2.8% and −5.0% in the plane and +2.0% along its normal", "values": {"valence_offset_eV": -2.59, "conduction_offset_eV": 1.62, "work_of_separation_J_per_m2": 0.71, "shortest_distance_across_A": 2.32, "interface_dipole_eV": -0.4, "alignment": "straddling (type I), with the lower conduction edge in SnS and the higher valence edge in SnS"}, "standard_errors": {}, "definitions": {"valence_offset_eV": "The film's valence edge less the substrate's.", "conduction_offset_eV": "The film's conduction edge less the substrate's.", "work_of_separation_J_per_m2": "The energy to part the interface into two relaxed slabs, with the film still strained.", "shortest_distance_across_A": "The shortest distance between an atom of the substrate and one of the film.", "interface_dipole_eV": "How far joining raises the film's levels against the substrate's, from where a common vacuum level puts them."}, "search": ["the learned potential PET-MAD, with D3's dispersion, relaxed 32 placings, and has a work of separation of 0.74 J/m² for this one", "SnS ends, before relaxing and in one cell of its face, in Sn, S at 0.3 Å, S at 2.6 Å, Sn at 2.9 Å", "HfO₂ ends, before relaxing and in one cell of its face, in HfO₂, HfO₂ at 1.8 Å"], "other_endings": [], "bonding": "shortest distance across 2.32 Å (O–Sn, the film's atom first); contacts within 1.17 times their covalent radii and 0.7 Å of both atoms' shortest: O–Sn 2.9 per nm² at 2.32–2.34 Å, Hf–S 2.9 per nm² at 2.71–2.76 Å, Hf–Sn 2.9 per nm² at 3.16–3.18 Å", "structure": {"cell_A": [[3.962, 4.426, 0.0], [-7.924, 8.852, 0.0], [0.0, 0.0, 56.0]], "symbols": "Sn S S Sn Sn S S Sn Sn S S Sn Sn S S Sn Sn S S Sn Sn S S Sn Sn S S Sn Sn S S Sn Sn S S Sn Sn S S Sn Sn S S Sn Sn S S Sn Sn S S Sn Sn S S Sn Sn S S Sn Sn S S Sn Hf O O Hf O O Hf O O Hf O O Hf O O Hf O O Hf O O Hf O O Hf O O Hf O O Hf O O Hf O O Hf O O Hf O O Hf O O Hf O O Hf O O Hf O O Hf O O Hf O O Hf O O Hf O O Hf O O Hf O O Hf O O Hf O O Hf O O Hf O O Hf O O Hf O O Hf O O Hf O O Hf O O Hf O O Hf O O Hf O O Hf O O Hf O O Hf O O Hf O O Hf O O Hf O O Hf O O Hf O O", "substrate_atoms": 64, "positions_from_the_learned_potential_A": [[-1.0, 8.39, 7.61], [-2.98, 6.66, 7.98], [-1.0, 8.86, 10.18], [-2.98, 6.16, 10.53], [-0.99, 7.2, 13.22], [-2.97, 4.5, 13.57], [-0.99, 6.71, 15.81], [-2.97, 4.98, 16.16], [-0.99, 8.3, 18.81], [-2.97, 6.57, 19.15], [-0.99, 8.78, 21.4], [-2.97, 6.08, 21.74], [-0.94, 7.45, 24.67], [-2.88, 4.62, 24.67], [-1.01, 7.37, 27.37], [-2.51, 5.12, 27.81], [-4.96, 8.39, 7.61], [-2.98, 11.09, 7.98], [-4.96, 8.86, 10.18], [-2.98, 10.59, 10.53], [-4.95, 7.2, 13.22], [-2.97, 8.92, 13.57], [-4.95, 6.71, 15.81], [-2.97, 9.41, 16.16], [-4.95, 8.3, 18.81], [-2.97, 11.0, 19.15], [-4.95, 8.78, 21.4], [-2.97, 10.51, 21.74], [-4.73, 7.17, 24.61], [-2.98, 9.04, 24.73], [-4.74, 6.66, 27.36], [-3.29, 8.89, 27.88], [2.97, 3.97, 7.61], [0.99, 2.23, 7.98], [2.96, 4.43, 10.18], [0.98, 1.74, 10.53], [-4.95, 11.62, 13.22], [-6.93, 8.92, 13.57], [-4.95, 11.13, 15.81], [-6.93, 9.41, 16.16], [2.97, 3.87, 18.81], [0.99, 2.14, 19.15], [2.97, 4.36, 21.4], [0.99, 1.66, 21.74], [-4.83, 11.61, 24.35], [-6.71, 8.99, 24.65], [-4.84, 11.71, 26.93], [-7.1, 9.24, 27.1], [-1.0, 3.97, 7.61], [0.99, 6.66, 7.98], [-1.0, 4.43, 10.18], [0.98, 6.16, 10.53], [-0.99, 2.77, 13.22], [0.99, 4.5, 13.57], [-0.99, 2.28, 15.81], [0.99, 4.98, 16.16], [-0.99, 3.87, 18.81], [0.99, 6.57, 19.15], [-0.99, 4.36, 21.4], [0.99, 6.08, 21.74], [-1.12, 2.8, 24.27], [0.91, 4.43, 24.59], [-1.06, 2.12, 26.79], [1.21, 4.65, 27.07], [-0.81, 7.5, 48.01], [0.94, 6.14, 48.29], [-0.44, 2.22, 48.39], [2.22, 6.37, 46.72], [-1.14, 3.9, 46.5], [1.36, 4.39, 46.39], [0.79, 4.33, 44.37], [1.75, 6.29, 44.59], [0.26, 2.37, 44.43], [-1.2, 2.06, 42.68], [0.55, 0.72, 42.68], [-2.95, 3.41, 42.68], [0.78, 4.28, 40.86], [1.54, 6.25, 40.86], [0.02, 2.31, 40.86], [-1.2, 2.06, 39.05], [0.55, 0.72, 39.05], [2.01, 4.52, 39.05], [0.78, 4.28, 37.23], [1.54, 6.25, 37.23], [0.02, 2.31, 37.23], [-1.2, 2.06, 35.42], [0.55, 0.72, 35.42], [2.01, 4.52, 35.41], [0.79, 4.34, 33.7], [1.76, 6.32, 33.55], [0.27, 2.39, 33.64], [-1.45, 1.99, 31.52], [0.18, 0.65, 31.73], [1.67, 4.46, 31.79], [0.55, 4.19, 30.13], [1.28, 6.2, 29.9], [-0.11, 2.26, 29.85], [-1.8, 10.82, 48.01], [-4.01, 5.04, 48.29], [-1.43, 5.54, 48.39], [-2.74, 5.27, 46.72], [-2.13, 7.22, 46.5], [0.37, 7.71, 46.39], [-0.2, 7.65, 44.37], [-3.2, 5.19, 44.59], [-0.73, 5.69, 44.43], [-2.19, 5.38, 42.68], [-0.44, 4.04, 42.68], [-3.94, 6.73, 42.68], [-0.21, 7.6, 40.86], [-3.41, 5.14, 40.86], [-0.97, 5.62, 40.86], [-2.19, 5.38, 39.05], [-0.44, 4.04, 39.05], [-2.95, 3.41, 39.05], [-0.21, 7.6, 37.23], [-3.41, 5.14, 37.23], [-0.97, 5.62, 37.23], [-2.19, 5.38, 35.42], [-0.44, 4.04, 35.42], [-2.95, 3.41, 35.41], [-0.16, 7.64, 33.7], [-3.18, 5.19, 33.54], [-0.74, 5.7, 33.58], [-2.41, 5.28, 31.56], [-0.8, 3.94, 31.71], [0.65, 7.77, 31.74], [-0.46, 7.47, 30.01], [-3.58, 5.06, 29.82], [-1.11, 5.48, 29.77], [-6.76, 9.71, 48.01], [-5.0, 8.35, 48.29], [-2.42, 8.86, 48.39], [-3.73, 8.59, 46.72], [-3.12, 10.54, 46.5], [-4.58, 6.61, 46.39], [-5.16, 6.54, 44.37], [-4.19, 8.51, 44.59], [-1.72, 9.01, 44.43], [-3.18, 8.7, 42.68], [-1.43, 7.36, 42.68], [-4.93, 10.05, 42.68], [-5.16, 6.49, 40.86], [-4.4, 8.46, 40.86], [-1.96, 8.94, 40.86], [-3.18, 8.7, 39.05], [-1.43, 7.36, 39.05], [-3.94, 6.73, 39.05], [-5.16, 6.49, 37.23], [-4.4, 8.46, 37.23], [-1.96, 8.94, 37.23], [-3.18, 8.7, 35.42], [-1.43, 7.36, 35.42], [-3.94, 6.73, 35.41], [-5.15, 6.54, 33.67], [-4.15, 8.47, 33.55], [-1.72, 8.99, 33.5], [-3.34, 8.65, 31.62], [-1.81, 7.23, 31.55], [-4.26, 6.66, 31.71], [-5.4, 6.53, 30.04], [-4.54, 8.51, 29.87], [-2.05, 8.97, 29.79], [0.18, 4.18, 48.01], [1.93, 2.82, 48.29], [-3.41, 12.18, 48.39], [-4.72, 11.9, 46.72], [-0.15, 0.58, 46.5], [-5.57, 9.93, 46.39], [-6.15, 9.86, 44.37], [-5.18, 11.82, 44.59], [-6.68, 7.91, 44.43], [-4.17, 12.02, 42.68], [-2.42, 10.68, 42.68], [2.01, 4.52, 42.68], [-6.15, 9.81, 40.86], [2.53, 2.93, 40.86], [-6.91, 7.84, 40.86], [-4.17, 12.02, 39.05], [-2.42, 10.68, 39.05], [-4.93, 10.05, 39.05], [-6.15, 9.81, 37.23], [2.53, 2.93, 37.23], [-6.91, 7.84, 37.23], [-4.17, 12.02, 35.42], [-2.42, 10.68, 35.42], [-4.93, 10.05, 35.41], [-6.15, 9.88, 33.7], [-5.16, 11.83, 33.55], [-6.66, 7.9, 33.6], [-4.36, 11.95, 31.58], [-2.77, 10.6, 31.67], [-5.24, 9.96, 31.79], [-6.42, 9.81, 30.16], [2.32, 2.9, 29.95], [-6.98, 7.83, 29.87]], "relaxed_positions_A": [[-1.0, 8.39, 7.61], [-2.98, 6.66, 7.98], [-1.0, 8.86, 10.18], [-2.98, 6.16, 10.53], [-0.99, 7.2, 13.22], [-2.97, 4.5, 13.57], [-0.99, 6.71, 15.81], [-2.97, 4.98, 16.16], [-0.99, 8.3, 18.81], [-2.97, 6.57, 19.15], [-0.99, 8.78, 21.4], [-2.97, 6.08, 21.74], [-0.96, 7.47, 24.59], [-2.91, 4.64, 24.72], [-1.03, 7.32, 27.39], [-2.61, 5.07, 27.74], [-4.96, 8.39, 7.61], [-2.98, 11.09, 7.98], [-4.96, 8.86, 10.18], [-2.98, 10.59, 10.53], [-4.95, 7.2, 13.22], [-2.97, 8.92, 13.57], [-4.95, 6.71, 15.81], [-2.97, 9.41, 16.16], [-4.95, 8.3, 18.81], [-2.97, 11.0, 19.15], [-4.95, 8.78, 21.4], [-2.97, 10.51, 21.74], [-4.75, 7.2, 24.51], [-3.01, 9.05, 24.78], [-4.77, 6.64, 27.37], [-3.25, 8.87, 27.81], [2.97, 3.97, 7.61], [0.99, 2.23, 7.98], [2.96, 4.43, 10.18], [0.98, 1.74, 10.53], [-4.95, 11.62, 13.22], [-6.93, 8.92, 13.57], [-4.95, 11.13, 15.81], [-6.93, 9.41, 16.16], [2.97, 3.87, 18.81], [0.99, 2.14, 19.15], [2.97, 4.36, 21.4], [0.99, 1.66, 21.74], [-4.86, 11.69, 24.32], [-6.72, 9.01, 24.65], [-4.85, 11.7, 26.92], [-7.11, 9.21, 27.12], [-1.0, 3.97, 7.61], [0.99, 6.66, 7.98], [-1.0, 4.43, 10.18], [0.98, 6.16, 10.53], [-0.99, 2.77, 13.22], [0.99, 4.5, 13.57], [-0.99, 2.28, 15.81], [0.99, 4.98, 16.16], [-0.99, 3.87, 18.81], [0.99, 6.57, 19.15], [-0.99, 4.36, 21.4], [0.99, 6.08, 21.74], [-1.13, 2.82, 24.27], [0.88, 4.48, 24.63], [-1.07, 2.11, 26.81], [1.2, 4.65, 27.11], [-0.82, 7.48, 48.03], [0.93, 6.12, 48.31], [-0.45, 2.2, 48.41], [2.21, 6.35, 46.74], [-1.15, 3.88, 46.52], [1.35, 4.37, 46.41], [0.78, 4.31, 44.39], [1.74, 6.27, 44.62], [0.25, 2.36, 44.46], [-1.21, 2.04, 42.7], [0.54, 0.7, 42.7], [-2.96, 3.39, 42.7], [0.77, 4.26, 40.89], [1.53, 6.23, 40.89], [0.02, 2.29, 40.89], [-1.21, 2.04, 39.07], [0.54, 0.7, 39.07], [2.0, 4.5, 39.07], [0.77, 4.26, 37.25], [1.53, 6.23, 37.25], [0.02, 2.29, 37.25], [-1.21, 2.04, 35.44], [0.54, 0.7, 35.44], [2.0, 4.5, 35.44], [0.79, 4.32, 33.7], [1.77, 6.3, 33.58], [0.28, 2.37, 33.68], [-1.44, 1.98, 31.54], [0.2, 0.63, 31.77], [1.69, 4.44, 31.8], [0.53, 4.18, 30.16], [1.27, 6.18, 29.93], [-0.11, 2.24, 29.89], [-1.81, 10.8, 48.03], [-4.02, 5.02, 48.31], [-1.44, 5.52, 48.41], [-2.74, 5.25, 46.74], [-2.14, 7.2, 46.52], [0.36, 7.69, 46.41], [-0.21, 7.63, 44.39], [-3.21, 5.17, 44.62], [-0.74, 5.67, 44.46], [-2.2, 5.36, 42.7], [-0.45, 4.02, 42.7], [-3.95, 6.71, 42.7], [-0.22, 7.58, 40.89], [-3.42, 5.12, 40.89], [-0.97, 5.61, 40.89], [-2.2, 5.36, 39.07], [-0.45, 4.02, 39.07], [-2.96, 3.39, 39.07], [-0.22, 7.58, 37.25], [-3.42, 5.12, 37.25], [-0.97, 5.61, 37.25], [-2.2, 5.36, 35.44], [-0.45, 4.02, 35.44], [-2.96, 3.39, 35.44], [-0.17, 7.63, 33.69], [-3.17, 5.17, 33.57], [-0.73, 5.69, 33.64], [-2.42, 5.27, 31.56], [-0.79, 3.92, 31.78], [0.66, 7.76, 31.75], [-0.48, 7.46, 30.04], [-3.6, 5.04, 29.83], [-1.12, 5.48, 29.85], [-6.77, 9.69, 48.03], [-5.01, 8.34, 48.31], [-2.43, 8.84, 48.41], [-3.74, 8.57, 46.74], [-3.13, 10.52, 46.52], [-4.59, 6.59, 46.41], [-5.16, 6.52, 44.39], [-4.2, 8.49, 44.62], [-1.73, 8.99, 44.46], [-3.19, 8.68, 42.7], [-1.44, 7.34, 42.7], [-4.94, 10.03, 42.7], [-5.17, 6.47, 40.89], [-4.41, 8.44, 40.89], [-1.97, 8.92, 40.89], [-3.19, 8.68, 39.07], [-1.44, 7.34, 39.07], [-3.95, 6.71, 39.07], [-5.17, 6.47, 37.25], [-4.41, 8.44, 37.25], [-1.97, 8.92, 37.25], [-3.19, 8.68, 35.44], [-1.44, 7.34, 35.44], [-3.95, 6.71, 35.44], [-5.15, 6.52, 33.67], [-4.14, 8.45, 33.57], [-1.71, 8.98, 33.57], [-3.35, 8.64, 31.61], [-1.8, 7.23, 31.63], [-4.25, 6.63, 31.73], [-5.4, 6.51, 30.05], [-4.56, 8.48, 29.9], [-2.07, 8.94, 29.83], [0.17, 4.16, 48.03], [1.92, 2.8, 48.31], [-3.42, 12.16, 48.41], [-4.73, 11.89, 46.74], [-0.16, 0.56, 46.52], [-5.58, 9.91, 46.41], [-6.16, 9.84, 44.39], [-5.19, 11.8, 44.62], [-6.68, 7.89, 44.46], [-4.18, 12.0, 42.7], [-2.43, 10.66, 42.7], [2.0, 4.5, 42.7], [-6.16, 9.79, 40.89], [2.52, 2.91, 40.89], [-6.92, 7.82, 40.89], [-4.18, 12.0, 39.07], [-2.43, 10.66, 39.07], [-4.94, 10.03, 39.07], [-6.16, 9.79, 37.25], [2.52, 2.91, 37.25], [-6.92, 7.82, 37.25], [-4.18, 12.0, 35.44], [-2.43, 10.66, 35.44], [-4.94, 10.03, 35.44], [-6.15, 9.86, 33.7], [-5.14, 11.81, 33.58], [-6.65, 7.89, 33.64], [-4.37, 11.94, 31.58], [-2.75, 10.59, 31.73], [-5.23, 9.95, 31.81], [-6.42, 9.79, 30.17], [2.31, 2.88, 29.97], [-7.0, 7.81, 29.91]], "largest_force_eV_per_A": 0.037}, "run_times": ["structure search with the learned potential PET-MAD and D3 (196 atoms): 631 s on 16 vCPUs (AMD EPYC).", "r²SCAN+rVV10 potentials and edges of a bulk crystal in our DFT code, 2 runs (3 to 8 atoms): 7 to 8 s each on 16 vCPUs (Intel Xeon).", "HSE06 band edges of a bulk crystal in our DFT code, 2 runs (3 to 8 atoms): 8 to 20 s each on 16 vCPUs (Intel Xeon).", "r²SCAN+rVV10 relaxation of a slab in our DFT code, 3 runs (64 to 196 atoms): 50 to 2,076 s each on 16 vCPUs (AMD EPYC, Intel Xeon).", "r²SCAN+rVV10 single point of a slab in our DFT code, 3 runs (64 to 196 atoms): 49 to 381 s each on 16 vCPUs (AMD EPYC, Intel Xeon)."]}